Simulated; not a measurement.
{"formula": "Fr2RbTlCl6", "space_group": "Fm-3m", "property": "Bader charges", "method": {"name": "r²SCAN+rVV10, with Bader's analysis of the density", "program": "our DFT code", "known_error": "In our tests on over 100 crystals, our DFT code's and VASP's mean charges of an element differed by 0.01 e in the median, and by about 0.3 e at most, in perchlorates, where our DFT code's match a calculation with all the electrons."}, "notes": ["A Bader charge is not an oxidation state: in a salt it's usually smaller, and in an alloy it also counts how the atoms share the space.", "Our own script averages the atoms' charges, and gives any maximum of the density on a bond between two like atoms of a non-metal or metalloid to those atoms.", "The values leave out spin–orbit coupling.", "The remaining notes are on the crystal's structure and ground state.", "Nearly all the compounds of Fr from which the hull is built are copies of like elements' compounds, so a missing competing phase is likelier than usual.", "The gap of a halide in r²SCAN+rVV10 is typically 25 to 35% too narrow, by our tests."], "values": {"mean_charges_e": {"Fr": 0.9, "Rb": 0.84, "Tl": 1.42, "Cl": -0.68}, "mean_basin_volumes_Å3": {"Fr": 47.7, "Rb": 24.9, "Tl": 17.0, "Cl": 35.7}}, "structure": {"cell": {"a": 11.23}, "sites": [["Fr", "8c", 0.25, 0.25, 0.25], ["Rb", "4a", 0, 0, 0], ["Tl", "4b", 0.5, 0.5, 0.5], ["Cl", "24e", 0.2702, 0, 0]], "relaxed_in": "r²SCAN+rVV10", "starting_structure": "a guess, made by putting other elements into another crystal's structure, with its cell estimated from like compounds, by learned potentials and a fit to DFT's volumes"}, "ground_state": {"method": "r²SCAN+rVV10", "program": "our DFT code", "energy_above_hull_meV_per_atom": 21, "magnetic_order": "none"}, "run_times": {"this_property": ["Our DFT code, r²SCAN+rVV10 single point with Bader charges (10 atoms, 5×5×5 k-mesh): 32 s on 4 vCPUs (Intel Xeon)."]}}